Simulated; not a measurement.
{"formula": "Ba3BiP", "space_group": "Pnma", "property": "band gap", "method": {"name": "HSE06, without phonons or spin–orbit coupling, but for the values that name the coupling", "program": "dft", "known_error": "In our tests on 56 compounds of Tl, Pb or Bi, HSE06 without spin–orbit coupling missed the measured gap by 0.5 eV on average, and was usually too wide."}, "notes": ["The change that spin–orbit coupling makes to the gap is from HSE06 made self-consistent with it.", "In our tests on 16 gaps under 4 eV, HSE06 with the coupling was 0.2 eV narrower than measured on average, and it can be 1 eV narrower in an ionic crystal."], "caution": "The crystal's structure or ground state is in some doubt; see the notes after the results.", "values": {"band_gap_eV": 1.24, "gap_type": "direct", "valence_top_at": "Γ", "conduction_bottom_at": "Γ", "least_direct_gap_eV": 1.24, "band_gap_with_spin_orbit_eV": 1.06, "least_direct_gap_with_spin_orbit_eV": 1.06}, "structure": {"cell": {"a": 8.824, "b": 11.883, "c": 8.239}, "sites": [["Ba", "4c", 0.0473, 0.25, 0.1125], ["Ba", "8d", 0.1937, 0.0573, 0.6896], ["Bi", "4c", 0.427, 0.25, 0.9758], ["P", "4a", 0, 0, 0]], "relaxed_in": "r²SCAN+rVV10", "starting_structure": "a guess, made by putting other elements into another crystal's structure, and relaxing or resizing it with learned potentials"}, "ground_state": {"method": "r²SCAN+rVV10", "program": "dft", "energy_above_hull_meV_per_atom": 0, "band_gap_eV": 0.98, "band_gap_with_spin_orbit_eV": 0.91, "magnetic_order": "none"}, "notes_on_the_results": {"notes": ["The remaining notes are on the crystal's structure and ground state.", "Learned potentials relaxed some other structures of this formula and put them higher, and DFT didn't calculate them, so one may still be lower."]}, "run_times": {"this_property": ["HSE06 single point with band energies (20 atoms, 12 k-points, bands at 6 k-points): 40 s on 32 vCPUs (AMD EPYC).", "HSE06 single point (20 atoms, 4 k-points): 15 s on 32 vCPUs (AMD EPYC).", "HSE06+SOC single point (20 atoms, 4 k-points): 39 s on 32 vCPUs (AMD EPYC).", "Together these used 50 vCPU-minutes."]}}